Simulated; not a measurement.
{"material": "Pn-3m Cu₂O(110) on F-43m CdS(110)", "family": "junctions of semiconductors and insulators", "design": {"substrate": "CdS F-43m", "film": "Cu2O", "fit": 1}, "method": "One abrupt interface between two stoichiometric slabs in vacuum, at 0 K, with the film strained to the substrate. Indices are on the axes of each space group's standard setting. Each crystal was relaxed beforehand in r²SCAN+rVV10 in VASP. The learned potential PET-MAD ranked its faces and endings, and with D3 chose the arrangement, and but for magnetic metals and some other magnets set the film's thinning and inner displacements and each slab's far face, which DFT holds as they are. r²SCAN+rVV10 in our DFT code (PAW, 480 eV, dipole correction) relaxed up to 6 Å on each side of the interface, and the same atoms of each slab alone, for up to three pairs of endings. The values are those of the pair with the highest work of separation less the cost of its two cuts, which is the potential's. That pair's bare film is then compared, by its shape, with a table, made once beforehand, of the substrates that this library's calculations relaxed for the same cut of its face. Here the most like of them lies clearly above the lowest in a cell that tiles this one, of those with no more paired anions. So the film is also started from that lowest slab, strained to fit, and relaxed and run in the same way as the search's. It ends 0.19 J/m² lower, so the work of separation, the film's bare levels and the dipole are that film's. The field that carries the film's band edges to the interface in the joined cell is still fitted with the search's own film. Band edges are those of the unstrained bulk crystals in HSE06, plus any spin–orbit shift, lined up by the atoms' potentials in each slab's middle, and followed to the interface along any field there. The spin–orbit shifts of CdS and Cu₂O are from r²SCAN in VASP.", "check_against_measurements": {"summary": "The valence offsets were compared with published measurements on 103 pairs, whatever face was measured, and the conduction offsets on 40, many of them derived from measured gaps. They were 0.91 and 0.93 eV off (root mean square). Half of the valence offsets were within 0.38 eV, but 19 missed by over 1 eV, and the worst by 3.9 eV. Sorted afterwards, those with a face that is said to be made neutral by a partly filled plane, or with a warning of a field, did no better than predicting no change, and those with a gap of over 6 eV were about 1.2 eV off. The work and the dipole are unchecked. About a fifth of the library was added after this comparison: most of its magnets, ordered alloys and semimetals, every crystal of over 24 atoms, and those with Pr, Nd or a noble gas.", "properties": {"valence offset": {"bar": "missed, with a mean error in a change of 0.92 eV, against a bar of 0.35 and 1.76 for predicting no change", "least_change_taken_as_resolved": "0.95 eV"}, "conduction offset": {"bar": "missed, with a mean error in a change of 0.70 eV, against a bar of 0.35 and 1.42 for predicting no change", "least_change_taken_as_resolved": "0.95 eV"}}}, "known_limit": "Our DFT code often warns that a k-mesh, which is shifted off Γ, lacks the crystal's symmetry. For 107 bulk crystals with that warning, the HSE06 gaps were within 0.1 eV of VASP's. Its effect on the slabs is untested.", "warnings": ["Nothing tests how far the two crystals would react in time, or whether this interface could be grown. Other faces, endings or oxygen contents can give very different values."], "caution": "Some of these results are doubtful; see the notes after them.", "substrate": {"formula": "CdS", "space_group": "F-43m", "lattice_lengths_A": [5.862, 5.862, 5.862], "face": "(110)", "cells_in_the_ending": 1, "outer_planes_before_relaxing": "CdS, CdS at 2.1 Å", "on_the_relaxed_bare_face": "each element's outermost atom lies at a depth of 0.0 Å for S and 0.7 Å for Cd", "hse06_gap_eV": 2.11, "r2scan_rvv10_gap_without_spin_orbit_coupling_eV": 1.5, "spin_orbit_coupling_included": true, "bare_ionisation_energy_eV": 6.7, "bare_electron_affinity_eV": 4.59}, "film": {"formula": "Cu2O", "space_group": "Pn-3m", "lattice_lengths_A": [4.24, 4.24, 4.24], "face": "(110)", "cells_in_the_ending": 1, "outer_planes_before_relaxing": "Cu, Cu₂O₂ at 1.5 Å, Cu₂ at 3.0 Å (the cut goes through a plane of Cu₂, and leaves it partly filled, with Cu)", "on_the_relaxed_bare_face": "each element's outermost atom lies at a depth of 0.0 Å for Cu and 0.5 Å for O", "note": "The lattice lengths are the unstrained crystal's, and the bare levels the strained film's.", "hse06_gap_eV": 1.95, "r2scan_rvv10_gap_without_spin_orbit_coupling_eV": 0.79, "spin_orbit_coupling_included": true, "bare_ionisation_energy_eV": 5.33, "bare_electron_affinity_eV": 3.37}, "fit": "1 cell of Cu₂O(110) on 1 of CdS(110), with [001] along [1-10], in 24.3 Å² and 70 atoms; the film is strained by −2.2% and −2.2% in the plane and +3.8% along its normal", "values": {"valence_offset_eV": 0.79, "conduction_offset_eV": 0.63, "work_of_separation_J_per_m2": null, "shortest_distance_across_A": 2.15, "interface_dipole_eV": -0.58, "alignment": "staggered (type II), with the lower conduction edge in CdS and the higher valence edge in Cu₂O"}, "standard_errors": {}, "definitions": {"valence_offset_eV": "The film's valence edge less the substrate's.", "conduction_offset_eV": "The film's conduction edge less the substrate's.", "work_of_separation_J_per_m2": "The energy to part the interface into two relaxed slabs, with the film still strained.", "shortest_distance_across_A": "The shortest distance between an atom of the substrate and one of the film.", "interface_dipole_eV": "How far joining raises the film's levels against the substrate's, from where a common vacuum level puts them."}, "search": ["CdS ends, before relaxing and in one cell of its face, in CdS, CdS at 2.1 Å", "Cu₂O ends, before relaxing and in one cell of its face, in Cu, Cu₂O₂ at 1.5 Å, Cu₂ at 3.0 Å (the cut goes through a plane of Cu₂, and leaves it partly filled, with Cu)"], "other_endings": [], "bonding": "shortest distance across 2.15 Å (Cu–S, the film's atom first); contacts within 1.17 times their covalent radii and 0.7 Å of both atoms' shortest: Cu–S 4.1 per nm² at 2.15 Å, O–Cd 4.1 per nm² at 2.34 Å, Cu–Cd 8.2 per nm² at 2.74–3.00 Å", "structure": {"cell_A": [[4.145, 0.0, 0.0], [0.0, 5.862, 0.0], [0.0, 0.0, 60.48]], "symbols": "Cd S Cd S Cd S Cd S Cd S Cd S Cd S Cd S Cd S Cd S Cd S Cu Cu Cu O O Cu Cu Cu Cu O O Cu Cu Cu Cu O O Cu Cu Cu Cu O O Cu Cu Cu Cu O O Cu Cu Cu Cu O O Cu Cu Cu Cu O O Cu Cu Cu Cu O O Cu", "substrate_atoms": 22, "positions_from_the_learned_potential_A": [[0.01, 0.44, 8.08], [2.08, 1.59, 7.43], [2.08, 2.96, 9.53], [0.01, 4.42, 9.7], [0.0, 0.05, 11.76], [2.08, 1.51, 11.67], [2.07, 2.93, 13.77], [0.0, 4.4, 13.77], [0.0, 0.0, 15.85], [2.07, 1.47, 15.85], [2.07, 2.93, 17.92], [0.0, 4.4, 17.92], [0.0, 0.0, 19.99], [2.07, 1.47, 19.99], [2.07, 2.93, 22.06], [0.0, 4.4, 22.06], [0.01, 5.84, 24.15], [2.08, 1.43, 24.09], [2.06, 2.94, 26.09], [4.14, 4.38, 26.26], [0.21, 5.66, 28.39], [2.22, 1.41, 28.08], [1.58, 5.2, 53.05], [3.05, 3.61, 52.13], [3.05, 0.91, 52.13], [3.98, 5.19, 52.35], [1.87, 2.26, 52.27], [0.86, 2.26, 50.77], [0.66, 5.19, 50.66], [2.9, 0.79, 49.21], [2.9, 3.74, 49.2], [3.98, 2.27, 49.22], [1.77, 5.2, 49.19], [0.79, 5.19, 47.66], [0.79, 2.26, 47.66], [2.87, 3.72, 46.11], [2.86, 0.8, 46.1], [3.96, 5.19, 46.11], [1.77, 2.26, 46.11], [0.79, 2.26, 44.55], [0.79, 5.19, 44.55], [2.87, 0.79, 43.0], [2.86, 3.73, 42.99], [3.96, 2.26, 42.99], [1.77, 5.19, 42.99], [0.79, 5.19, 41.44], [0.79, 2.26, 41.44], [2.87, 3.72, 39.88], [2.86, 0.8, 39.88], [3.96, 5.19, 39.88], [1.77, 2.26, 39.88], [0.79, 2.26, 38.33], [0.79, 5.19, 38.33], [2.87, 0.79, 36.77], [2.86, 3.73, 36.77], [3.96, 2.26, 36.77], [1.77, 5.19, 36.77], [0.79, 5.19, 35.22], [0.79, 2.26, 35.22], [2.88, 3.72, 33.73], [2.87, 0.78, 33.7], [3.97, 5.19, 33.66], [1.79, 2.26, 33.7], [0.63, 2.29, 32.28], [0.56, 5.17, 31.97], [2.58, 0.72, 30.78], [2.53, 3.76, 30.7], [3.64, 2.29, 30.86], [1.4, 5.16, 30.34], [0.85, 2.18, 29.56]], "relaxed_positions_A": [[0.01, 0.44, 8.08], [2.08, 1.59, 7.43], [2.08, 2.96, 9.53], [0.01, 4.42, 9.7], [0.0, 0.05, 11.76], [2.08, 1.51, 11.67], [2.07, 2.93, 13.77], [0.0, 4.4, 13.77], [0.0, 0.0, 15.85], [2.07, 1.47, 15.85], [2.07, 2.93, 17.92], [0.0, 4.4, 17.92], [0.0, 0.0, 19.99], [2.07, 1.47, 19.99], [2.07, 2.93, 22.06], [0.0, 4.4, 22.06], [0.0, 5.83, 24.18], [2.07, 1.42, 24.08], [2.04, 2.92, 26.09], [4.12, 4.36, 26.27], [0.11, 5.6, 28.48], [2.14, 1.33, 28.02], [1.58, 5.2, 53.07], [3.06, 3.62, 52.16], [3.05, 0.91, 52.15], [3.99, 5.19, 52.38], [1.88, 2.26, 52.3], [0.86, 2.26, 50.79], [0.66, 5.19, 50.69], [2.9, 0.79, 49.23], [2.9, 3.75, 49.23], [3.98, 2.27, 49.24], [1.78, 5.2, 49.22], [0.79, 5.19, 47.69], [0.79, 2.26, 47.69], [2.87, 3.72, 46.13], [2.87, 0.8, 46.13], [3.96, 5.19, 46.13], [1.77, 2.26, 46.13], [0.79, 2.26, 44.57], [0.79, 5.19, 44.58], [2.87, 0.79, 43.02], [2.87, 3.73, 43.02], [3.96, 2.26, 43.02], [1.77, 5.19, 43.02], [0.79, 5.19, 41.46], [0.79, 2.26, 41.46], [2.87, 3.72, 39.91], [2.87, 0.8, 39.91], [3.96, 5.19, 39.91], [1.77, 2.26, 39.91], [0.79, 2.26, 38.35], [0.79, 5.19, 38.35], [2.87, 0.79, 36.8], [2.87, 3.73, 36.8], [3.96, 2.26, 36.8], [1.77, 5.19, 36.8], [0.79, 5.19, 35.24], [0.79, 2.26, 35.24], [2.88, 3.73, 33.74], [2.87, 0.78, 33.69], [3.98, 5.19, 33.68], [1.79, 2.26, 33.71], [0.66, 2.29, 32.27], [0.6, 5.18, 32.0], [2.61, 0.72, 30.79], [2.58, 3.78, 30.64], [3.67, 2.3, 30.84], [1.43, 5.17, 30.36], [0.86, 2.15, 29.53]], "largest_force_eV_per_A": 0.031}, "notes_on_the_results": {"warnings": ["Cu₂O's bare levels, and so the dipole, are those of its partly filled plane, and may be far from a real surface's. So may the line-up, where the crystals hardly bond.", "Alone, the slab of Cu₂O has rearranged, moving an atom of Cu by 1.8 Å. Its bare levels are that slab's, and the work is measured against it.", "The joined cell is the search's own, and wasn't started again from the lower bare film, so it may not be the lowest. A lower one would have a higher work, and could have another line-up and dipole.", "The comparison with measurements had each search's own bare slabs and joined cell, so it doesn't test a work that is found this way."], "why_null": "Values of work_of_separation_J_per_m2 that aren't known to be sound are left out."}, "run_times": ["structure search with the learned potential PET-MAD and D3 (70 atoms): 171 s on 16 vCPUs (AMD EPYC).", "r²SCAN+rVV10 potentials and edges of a bulk crystal in our DFT code, 2 runs (2 to 6 atoms): 6 to 13 s each on 16 vCPUs (AMD EPYC, Intel Xeon).", "HSE06 band edges of a bulk crystal in our DFT code, 2 runs (2 to 6 atoms): 7 to 9 s each on 16 vCPUs (AMD EPYC, Intel Xeon).", "r²SCAN+rVV10 relaxation of a slab in our DFT code, 3 runs (22 to 70 atoms): 25 to 728 s each on 16 vCPUs (AMD EPYC, Intel Xeon).", "r²SCAN+rVV10 single point of a slab in our DFT code, 3 runs (22 to 70 atoms): 13 to 215 s each on 16 vCPUs (AMD EPYC).", "r²SCAN+rVV10 relaxation of the film that starts from the table's slab in our DFT code (48 atoms): 126 s on 16 vCPUs (Intel Xeon).", "r²SCAN+rVV10 single point of the film that starts from the table's slab in our DFT code (48 atoms): 93 s on 16 vCPUs (Intel Xeon).", "HSE06 band edges of CdS, at listed points and over the zone, in our DFT code (2 atoms): 10 s on 16 vCPUs (AMD EPYC).", "HSE06 band edges of Cu₂O, at listed points and over the zone, in our DFT code (6 atoms): 9 s on 16 vCPUs (AMD EPYC)."]}